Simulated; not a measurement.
{"formula": "NiRuSi2", "space_group": "P2_1", "property": "orbital make-up of the electronic states", "method": {"name": "r²SCAN, with Löwdin's projections of the states", "program": "our DFT code", "known_error": "In our tests on 61 crystals, our DFT code and VASP agreed within 0.05 eV on a centre and 1 point on a share nine times in ten, but another choice of orbitals often changes a share by 10 to 60% of itself, and typically moves a centre by 0.1 eV, or by 0.3 for an early metal's d and 0.7 for a metal's p."}, "notes": ["Our DFT code projects the states on free atoms' orbitals, made orthogonal by Löwdin's method, and our own script averages over energy, so counts and shares are approximate.", "A shell's centre is the mean energy of the middle 80% of its filled states, over all its element's atoms, and its marks are the means around their 10% and 90% points. Its count includes its share of the bonds, so a formally empty shell has one too.", "Energies are from the Fermi level, and states are counted down to −12 eV, or −17 for Si 3p. A shell may have gaps between its marks, so its centre is a mean and needn't be a level. Weight in a distant band can pull a mark far out, and the centre too.", "Densities of states are of both spins, and are converged to about 5%, except beside narrow peaks and in dips. Those at the Fermi level are averaged over about 0.1 eV, so beside a steep edge they take in its tail.", "The rest of the states lies in shells that aren't named, such as most elements' outer s, or in no orbital, as between the atoms. Most metals' empty p shells aren't projected on, so their neighbours' counts and shares take in part of that weight."], "caution": "The crystal's structure or ground state is in some doubt; see the notes after the results.", "structure": {"cell": {"a": 4.566, "b": 4.611, "c": 4.56, "beta": 89.93}, "sites": [["Ni", "2a", 0.1435, 0, 0.101], ["Ru", "2a", 0.3486, 0.7093, 0.6218], ["Si", "2a", 0.152, 0.1965, 0.5929], ["Si", "2a", 0.3296, 0.51, 0.0995]], "relaxed_in": "r²SCAN", "starting_structure": "a guess, made by putting other elements into another crystal's structure, and relaxing or resizing it with learned potentials"}, "values": {"filled_shells": {"Ni 3d": {"electrons_per_atom": 8.9, "centre_eV": -2.45, "lower_mark_eV": -4.5, "upper_mark_eV": -0.9}, "Ru 4d": {"electrons_per_atom": 7.6, "centre_eV": -3.29, "lower_mark_eV": -6.7, "upper_mark_eV": -0.9}, "Si 3p": {"electrons_per_atom": 2.7, "centre_eV": -5.06, "lower_mark_eV": -9.5, "upper_mark_eV": -1.6}}, "states_at_the_fermi_level_per_eV_per_atom": 0.1, "mean_states_per_eV_per_atom_in_ranges_from_the_fermi_level": {"−1.5 to 0 eV": 0.68, "−0.3 to 0 eV": 0.36, "0 to 0.3 eV": 0.068, "0 to 1.5 eV": 0.22}, "shares_at_the_fermi_level_percent": {"Ni 3d": 34, "Ru 4d": 33, "Si 3p": 24, "the rest": 9}, "states_at_the_fermi_level_per_eV_per_atom_of_its_element": {"Ni 3d": 0.14, "Ru 4d": 0.14, "Si 3p": 0.051}}, "ground_state": {"method": "r²SCAN", "program": "our DFT code", "energy_above_hull_meV_per_atom": 0, "magnetic_order": "none"}, "notes_on_the_results": {"notes": ["Within 1.5 eV of the Fermi level the density of states, per eV and atom and averaged over about 0.1 eV, is highest (1.00) at −1.35 eV. Within 1.5 eV of the Fermi level it is lowest (0.065) at +0.10 eV.", "The remaining notes are on the crystal's structure and ground state.", "The ground state's bands, in r²SCAN, touch or overlap only slightly, and that functional can close a real gap."]}, "run_times": {"this_property": ["Our DFT code, r²SCAN single point with density of states (8 atoms, 8×8×8 k-mesh, 3,150-point k-mesh for the density of states): 44 s on 16 vCPUs (AMD EPYC)."]}}